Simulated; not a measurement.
{"material": "amorphous Si₆₄Al₃₆ oxynitride with 27% N", "family": "silicate, aluminate and oxynitride glasses", "design": {"Al": 36, "Mg": 0, "Sr": 0, "La": 0, "Y": 0, "Sc": 0, "Ta": 0, "Ti": 0, "nitrogen": 27}, "nominal_atomic_percent": {"Si": 24.58, "Al": 13.83, "O": 44.96, "N": 16.63}, "method": "One small cell of this glass, which a learned potential quenched from the melt. r²SCAN in the DFT code relaxed the atoms without spin, in a cell whose volume the potential had set, and HSE06 was run on the result. A gap lies between a cell's highest filled and lowest empty levels at Γ, so tail and defect states count. The formation energy is from the elements' crystals and O₂ and N₂ molecules, with no correction. The quench is many orders of magnitude faster than any real melt's, and the glass has no hydrogen or pores, so a deposited film may be denser or lighter. This composition may crystallise, unmix or lose nitrogen when it is really melted.", "check_against_measurements": "None of these values has been checked against measurements.", "atoms_in_the_cell": {"Al": 11, "N": 13, "O": 35, "Si": 19}, "shows_crystalline_order": false, "formation_energy_ev_per_atom": -2.402, "r2scan_gap_ev": 3.524, "hse06_gap_ev": 4.488, "relaxation": {"converged": true, "steps": 5, "energy_change_ev": -0.086, "largest_force_left_ev_per_angstrom": 0.042}, "structure_from_the_learned_potential": {"cubic_cell_side_angstrom": 9.915, "positions_angstrom": {"Al": [[3.666, 4.208, 6.373], [6.349, 3.06, 5.237], [9.327, 1.658, 6.028], [6.769, 4.655, 2.534], [4.201, 5.026, 3.614], [4.637, 0.957, 9.87], [7.531, 9.852, 4.712], [9.234, 6.131, 7.465], [1.744, 3.177, 4.055], [8.605, 0.213, 1.176], [7.106, 0.599, 8.11]], "N": [[1.431, 3.536, 0.111], [0.874, 6.152, 1.737], [9.743, 7.791, 3.799], [3.174, 5.687, 9.708], [9.786, 2.462, 7.695], [1.544, 2.111, 2.56], [6.089, 1.377, 4.294], [1.448, 9.213, 2.703], [2.11, 1.175, 7.908], [5.487, 9.885, 8.554], [2.911, 0.362, 0.514], [7.06, 2.433, 8.387], [7.053, 8.027, 4.578]], "O": [[2.372, 3.851, 7.615], [5.401, 7.734, 6.787], [1.228, 2.099, 5.455], [8.802, 6.249, 5.801], [3.071, 4.695, 2.288], [3.655, 0.872, 3.129], [4.444, 2.549, 9.156], [9.308, 8.382, 1.092], [7.866, 0.447, 6.485], [5.839, 4.267, 4.021], [9.68, 1.433, 0.757], [1.612, 9.483, 5.561], [5.581, 5.501, 1.525], [4.653, 6.492, 4.42], [5.652, 4.8, 8.903], [0.838, 8.962, 8.992], [8.358, 4.799, 8.063], [3.7, 1.284, 5.705], [8.612, 7.423, 8.418], [7.709, 0.359, 2.636], [5.264, 3.463, 6.672], [3.23, 8.576, 8.226], [9.412, 3.863, 1.829], [7.105, 2.985, 2.229], [5.274, 7.314, 9.415], [0.991, 6.099, 7.957], [5.596, 1.034, 1.389], [9.328, 0.434, 4.603], [8.171, 9.759, 9.385], [4.631, 9.004, 4.677], [0.618, 4.507, 4.045], [8.235, 5.72, 3.171], [3.248, 3.925, 4.718], [8.018, 3.023, 5.905], [3.531, 5.835, 6.955]], "Si": [[0.545, 7.789, 2.214], [8.38, 6.974, 4.463], [2.152, 5.002, 0.975], [2.199, 0.972, 6.219], [9.811, 5.101, 2.761], [4.937, 5.824, 0.02], [5.439, 7.686, 5.151], [4.508, 0.642, 4.445], [2.473, 5.589, 8.121], [2.388, 0.667, 2.119], [2.287, 9.711, 8.947], [0.631, 9.262, 4.257], [4.882, 8.369, 8.209], [9.264, 8.515, 9.292], [0.542, 2.696, 1.333], [5.617, 3.285, 8.378], [8.328, 3.287, 7.67], [1.389, 2.731, 8.425], [6.529, 1.543, 2.549]]}}, "structure_relaxed_by_dft": {"cubic_cell_side_angstrom": 9.915, "positions_angstrom": {"Al": [[3.661, 4.222, 6.381], [6.344, 3.064, 5.241], [9.309, 1.661, 6.044], [6.772, 4.65, 2.523], [4.188, 5.029, 3.611], [4.639, 0.961, 9.872], [7.534, 9.848, 4.72], [9.229, 6.135, 7.456], [1.742, 3.171, 4.074], [8.6, 0.212, 1.169], [7.087, 0.609, 8.107]], "N": [[1.433, 3.526, 0.116], [0.885, 6.139, 1.754], [9.732, 7.792, 3.797], [3.179, 5.686, 9.697], [9.776, 2.475, 7.705], [1.557, 2.124, 2.567], [6.086, 1.373, 4.296], [1.418, 9.228, 2.68], [2.104, 1.161, 7.906], [5.473, 9.892, 8.544], [2.92, 0.353, 0.51], [7.06, 2.442, 8.4], [7.053, 8.026, 4.599]], "O": [[2.362, 3.868, 7.614], [5.42, 7.735, 6.797], [1.223, 2.085, 5.466], [8.791, 6.225, 5.786], [3.073, 4.698, 2.277], [3.658, 0.836, 3.121], [4.43, 2.553, 9.167], [9.305, 8.381, 1.077], [7.862, 0.446, 6.488], [5.831, 4.262, 4.001], [9.682, 1.436, 0.756], [1.635, 9.467, 5.531], [5.596, 5.495, 1.504], [4.655, 6.482, 4.434], [5.653, 4.806, 8.875], [0.841, 8.958, 8.989], [8.353, 4.814, 8.089], [3.703, 1.276, 5.711], [8.597, 7.467, 8.355], [7.718, 0.372, 2.643], [5.25, 3.451, 6.671], [3.227, 8.553, 8.229], [9.427, 3.858, 1.842], [7.125, 2.986, 2.24], [5.279, 7.319, 9.419], [0.99, 6.111, 7.954], [5.614, 1.043, 1.387], [9.337, 0.434, 4.609], [8.183, 9.77, 9.377], [4.617, 8.997, 4.703], [0.627, 4.518, 4.071], [8.247, 5.71, 3.18], [3.249, 3.923, 4.722], [8.019, 3.044, 5.913], [3.536, 5.848, 6.954]], "Si": [[0.543, 7.783, 2.209], [8.373, 6.978, 4.466], [2.174, 4.994, 0.959], [2.197, 0.954, 6.217], [9.82, 5.098, 2.781], [4.949, 5.824, 9.914], [5.434, 7.683, 5.17], [4.502, 0.629, 4.447], [2.468, 5.602, 8.116], [2.389, 0.661, 2.107], [2.291, 9.695, 8.949], [0.632, 9.26, 4.239], [4.886, 8.373, 8.211], [9.259, 8.525, 9.267], [0.542, 2.69, 1.337], [5.608, 3.272, 8.388], [8.323, 3.305, 7.695], [1.391, 2.736, 8.421], [6.538, 1.542, 2.554]]}}, "run_times": ["a learned potential's quench at 7 K/ps in LAMMPS, 4 melts to a run, 4 runs (401 atoms): 4,403 to 4,425 s each on 4 vCPUs (AMD EPYC).", "a learned potential's quench of 6 small cells in LAMMPS (78 atoms): 207 s on 4 vCPUs (AMD EPYC).", "r²SCAN relaxation, 6 runs (78 to 81 atoms): 16 to 38 s each on 16 vCPUs (AMD EPYC).", "r²SCAN single point, 6 runs (78 to 81 atoms): 5 to 12 s each on 16 vCPUs (AMD EPYC, Intel Xeon).", "HSE06 single point, 6 runs (78 to 81 atoms): 13 to 24 s each on 16 vCPUs (AMD EPYC, Intel Xeon)."]}